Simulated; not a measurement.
{"series": "Reactions with SiH3 in the gas: abstraction, at a precursor's Br", "what_changes": "the precursor, which may be a fragment of one or the product of its earlier exchanges, and may never have been made", "about": "These values are gathered from the members' own records, and the series may have further members that aren't given here. A pair of members is compared in the methods that have both. The methods disagree on it if two put it in opposite orders, each by more than any stated margin, and it's otherwise too close to tell if one is within that margin. Signs are counted likewise. A percentage is null where the mean size is within the margin. Agreement between methods doesn't show that they're right.", "quantities": [{"quantity": "the reaction's enthalpy at 298 K, in kJ/mol", "methods_and_checks": ["Single points in def2-TZVPD in PySCF, on ωB97X-D3(BJ) structures (or in a few cases ωB97X-V's) that the learned potential OrbMol-v2 proposed, with harmonic thermal terms. Each is one reaction of free molecules in the gas, which was listed by rule, and the pair may react faster in another way. Against measurements on small molecules, ωB97M-V missed three of our five marks. Its reaction enthalpies are off by 7 kJ/mol on average (8%) in 27 cases with no transition metal, which passed, and by 20 (24%) in 14 with one, which missed. Its 16 rates of abstraction are off threefold on average, which passed. Its 12 other rates are off twentyfold, and their changes between like cases by 106%, which missed. The worst are its only two of transition metals: Ti(NMe2)4 with NH3 is ten million times too slow, for no known reason, and Fe(CO)4 with H2, which changes spin, 20,000 times too fast. Its 20 activation energies are off by 7 kJ/mol (42%), which missed. In that order CCSD(T), which lacks that Ti case, is off by 6%, 16%, elevenfold, eightfold and 21%. Four more cases have no calculated rate. Nearly all the rates are of silanes and germanes, and none is of Mo, W, Ru, Rh or Ir, nor of an exchange between centres, a silylation, an addition to an oxo or a transfer of O."], "members": [{"member": "BBr3 + SiH3 → BBr2 + SiH3Br", "ωB97M-V": 30.3, "PW6B95-D3(BJ)": 25.8, "PBE0-D3(BJ)": 29.7, "r²SCAN-D4": 24.8}, {"member": "MoBr4 + SiH3 → MoBr3 + SiH3Br (MoBr4 as a triplet) (MoBr3 as a quartet)", "note": "Its own record has doubts.", "ωB97M-V": -128.4, "PW6B95-D3(BJ)": -99.2, "PBE0-D3(BJ)": -98.4, "r²SCAN-D4": -78.6}, {"member": "MoO2Br2 + SiH3 → MoO2Br + SiH3Br", "ωB97M-V": -55.2, "PW6B95-D3(BJ)": -36.3, "PBE0-D3(BJ)": -28.3, "r²SCAN-D4": -8.1}, {"member": "NbBr5 + SiH3 → NbBr4 + SiH3Br", "ωB97M-V": -206.4, "PW6B95-D3(BJ)": -174.3, "PBE0-D3(BJ)": -170.4, "r²SCAN-D4": -146.4}, {"member": "ScBr3 + SiH3 → ScBr2 + SiH3Br", "note": "Its own record has doubts.", "ωB97M-V": 18.2, "PW6B95-D3(BJ)": 37.8, "PBE0-D3(BJ)": 45.8, "r²SCAN-D4": 74.9}, {"member": "SiBr4 + SiH3 → SiBr3 + SiH3Br", "ωB97M-V": -17.5, "PW6B95-D3(BJ)": -24.2, "PBE0-D3(BJ)": -19.9, "r²SCAN-D4": -20.8}, {"member": "TaBr5 + SiH3 → TaBr4 + SiH3Br", "note": "Its own record has doubts.", "ωB97M-V": -135.8, "PW6B95-D3(BJ)": -109.9, "PBE0-D3(BJ)": -108.3, "r²SCAN-D4": -93.7}, {"member": "TiBr4 + SiH3 → TiBr3 + SiH3Br", "ωB97M-V": -116.3, "PW6B95-D3(BJ)": -88.8, "PBE0-D3(BJ)": -80.3, "r²SCAN-D4": -41.7}, {"member": "WBr5 + SiH3 → WBr4 + SiH3Br (WBr4 as a triplet)", "note": "Its own record has doubts.", "ωB97M-V": -225.2, "PW6B95-D3(BJ)": -197.6, "PBE0-D3(BJ)": -195.9, "r²SCAN-D4": -184.1}], "agreement": {"margin": 4.0, "all methods": {"on_each_member's_sign": {"agree": 9, "disagree": 0}, "on_each_pair's_order": {"agree": 34, "disagree": 2}}, "PW6B95-D3(BJ) against ωB97M-V": {"on_each_member's_sign": {"agree": 9, "disagree": 0}, "on_each_pair's_order": {"agree": 35, "disagree": 1}, "mean_difference": 18.8, "mean_absolute_difference_as_percent_of_the_mean_size": 20.6, "mean_absolute_difference_in_changes_between_members_as_percent_of_their_mean_size": 14.0}, "PBE0-D3(BJ) against ωB97M-V": {"on_each_member's_sign": {"agree": 9, "disagree": 0}, "on_each_pair's_order": {"agree": 35, "disagree": 1}, "mean_difference": 23.4, "mean_absolute_difference_as_percent_of_the_mean_size": 23.2, "mean_absolute_difference_in_changes_between_members_as_percent_of_their_mean_size": 13.5}, "r²SCAN-D4 against ωB97M-V": {"on_each_member's_sign": {"agree": 9, "disagree": 0}, "on_each_pair's_order": {"agree": 34, "disagree": 2}, "mean_difference": 40.3, "mean_absolute_difference_as_percent_of_the_mean_size": 40.7, "mean_absolute_difference_in_changes_between_members_as_percent_of_their_mean_size": 27.4}}}, {"quantity": "the enthalpy of the fastest path's highest saddle over the free reactants at 298 K, in kJ/mol", "methods_and_checks": ["Single points in def2-TZVPD in PySCF, on ωB97X-D3(BJ) structures (or in a few cases ωB97X-V's) that the learned potential OrbMol-v2 proposed, with harmonic thermal terms. Each is one reaction of free molecules in the gas, which was listed by rule, and the pair may react faster in another way. Against measurements on small molecules, ωB97M-V missed three of our five marks. Its reaction enthalpies are off by 7 kJ/mol on average (8%) in 27 cases with no transition metal, which passed, and by 20 (24%) in 14 with one, which missed. Its 16 rates of abstraction are off threefold on average, which passed. Its 12 other rates are off twentyfold, and their changes between like cases by 106%, which missed. The worst are its only two of transition metals: Ti(NMe2)4 with NH3 is ten million times too slow, for no known reason, and Fe(CO)4 with H2, which changes spin, 20,000 times too fast. Its 20 activation energies are off by 7 kJ/mol (42%), which missed. In that order CCSD(T), which lacks that Ti case, is off by 6%, 16%, elevenfold, eightfold and 21%. Four more cases have no calculated rate. Nearly all the rates are of silanes and germanes, and none is of Mo, W, Ru, Rh or Ir, nor of an exchange between centres, a silylation, an addition to an oxo or a transfer of O."], "members": [{"member": "BBr3 + SiH3 → BBr2 + SiH3Br", "ωB97M-V": 28.2, "PW6B95-D3(BJ)": 16.5, "PBE0-D3(BJ)": 14.7, "r²SCAN-D4": 14.6}, {"member": "MoBr4 + SiH3 → MoBr3 + SiH3Br (MoBr4 as a triplet) (MoBr3 as a quartet)", "note": "Its own record has doubts.", "ωB97M-V": -68.5, "PW6B95-D3(BJ)": -63.2, "PBE0-D3(BJ)": -58.5, "r²SCAN-D4": -37.9}, {"member": "ScBr3 + SiH3 → ScBr2 + SiH3Br", "note": "Its own record has doubts.", "ωB97M-V": -36.7, "PW6B95-D3(BJ)": -40.7, "PBE0-D3(BJ)": -40.4, "r²SCAN-D4": -32.8}, {"member": "SiBr4 + SiH3 → SiBr3 + SiH3Br", "ωB97M-V": 35.0, "PW6B95-D3(BJ)": 18.1, "PBE0-D3(BJ)": 15.4, "r²SCAN-D4": 13.4}], "agreement": {"margin": 4.0, "all methods": {"on_each_member's_sign": {"agree": 4, "disagree": 0}, "on_each_pair's_order": {"agree": 5, "disagree": 0, "too_close_to_tell": 1}}, "PW6B95-D3(BJ) against ωB97M-V": {"on_each_member's_sign": {"agree": 4, "disagree": 0}, "on_each_pair's_order": {"agree": 5, "disagree": 0, "too_close_to_tell": 1}, "mean_difference": -6.83, "mean_absolute_difference_as_percent_of_the_mean_size": 22.5, "mean_absolute_difference_in_changes_between_members_as_percent_of_their_mean_size": 19.8}, "PBE0-D3(BJ) against ωB97M-V": {"on_each_member's_sign": {"agree": 4, "disagree": 0}, "on_each_pair's_order": {"agree": 5, "disagree": 0, "too_close_to_tell": 1}, "mean_difference": -6.7, "mean_absolute_difference_as_percent_of_the_mean_size": 27.8, "mean_absolute_difference_in_changes_between_members_as_percent_of_their_mean_size": 26.3}, "r²SCAN-D4 against ωB97M-V": {"on_each_member's_sign": {"agree": 4, "disagree": 0}, "on_each_pair's_order": {"agree": 5, "disagree": 0, "too_close_to_tell": 1}, "mean_difference": -0.175, "mean_absolute_difference_as_percent_of_the_mean_size": 41.4, "mean_absolute_difference_in_changes_between_members_as_percent_of_their_mean_size": 46.4}}}]}